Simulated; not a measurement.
{"formula": "La2AgPdO6", "space_group": "P-1", "property": "band gap", "method": {"name": "HSE06, without phonons or spin–orbit coupling", "program": "dft", "known_error": "We have no test on such magnets, and in our tests on 44 magnetic insulators of 3d metals HSE06 missed the measured gap by 0.7 eV on average."}, "notes": ["The least direct gap is taken within one spin.", "HSE06's band edges were sought on its k-mesh, at points where the ground state's bands lie at or near their edges, and where its own levels pointed to a narrower gap. So a place that symmetry doesn't fix is usually taken from those bands, and is only rough.", "Coordinates of k are in the reciprocal axes of the conventional cell.", "The remaining notes are on the crystal's structure and ground state.", "r²SCAN can choose the wrong magnetic order, or give one to a crystal that really has none."], "structure": {"cell": {"a": 5.66, "b": 6.126, "c": 7.798, "alpha": 90.19, "beta": 90.59, "gamma": 94.18}, "sites": [["Ag", "1a", 0, 0, 0], ["Ag", "1h", 0.5, 0.5, 0.5], ["La", "2i", 0.0101, 0.4295, 0.2493], ["La", "2i", 0.4717, 0.9262, 0.2505], ["Pd", "1b", 0, 0, 0.5], ["Pd", "1e", 0.5, 0.5, 0], ["O", "2i", 0.1129, 0.9587, 0.7419], ["O", "2i", 0.1565, 0.7225, 0.4406], ["O", "2i", 0.2132, 0.6675, 0.0465], ["O", "2i", 0.3088, 0.1766, 0.4515], ["O", "2i", 0.3262, 0.2074, 0.0583], ["O", "2i", 0.3884, 0.451, 0.757]], "relaxed_in": "r²SCAN", "starting_structure": "a guess, made by putting other elements into another crystal's structure, and relaxing or resizing it with learned potentials"}, "values": {"band_gap_eV": 1.02, "gap_type": "between opposite spins", "valence_top_at": "zone-boundary point k = (0.5, 0, −0.5)", "conduction_bottom_at": "near k = (0.28, −0.3, 0)", "least_direct_gap_eV": 1.29, "least_direct_gap_at": "near k = (0.25, −0.24, 0.03)", "sizes_of_the_largest_moments_within_atomic_spheres_μB": {"Ag": 0.44, "O": 0.13}}, "ground_state": {"method": "r²SCAN", "program": "dft", "energy_above_hull_meV_per_atom": 14, "band_gap_eV": 0.2, "magnetic_order": "ferromagnetic"}, "notes_on_the_results": {"notes": ["The valence top is in the majority spin, and the conduction bottom in the other.", "The remaining notes are on the crystal's structure and ground state.", "The crystal's relaxation began in space group P2_1/c with 20 atoms in the primitive cell, and didn't keep that symmetry."]}, "run_times": {"this_property": ["HSE06 single point with band energies, 4 runs (20 atoms, 36 k-points, spin-polarised): from 96 s (bands at 15 k-points) to 1.9 min (bands at 10 k-points) on 16 vCPUs (AMD EPYC), summing to 7.0 min."]}}